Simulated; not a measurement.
{"formula": "Zr2Rh3Au", "space_group": "P-3m1", "property": "orbital make-up of the electronic states", "method": {"name": "r²SCAN, with Löwdin's projections of the states", "program": "our DFT code", "known_error": "In our tests on 61 crystals, our DFT code and VASP agreed within 0.05 eV on a centre and 1 point on a share nine times in ten, but another choice of orbitals often changes a share by 10 to 60% of itself, and typically moves a centre by 0.1 eV, or by 0.3 for an early metal's d and 0.7 for a metal's p."}, "notes": ["Our DFT code projects the states on free atoms' orbitals, made orthogonal by Löwdin's method, and our own script averages over energy, so counts and shares are approximate.", "A shell's centre is the mean energy of the middle 80% of its filled states, over all its element's atoms, and its marks are the means around their 10% and 90% points. Its count includes its share of the bonds, so a formally empty shell has one too.", "Energies are from the Fermi level, and states are counted down to −12 eV, or −17 for Zr 4d. A shell may have gaps between its marks, so its centre is a mean and needn't be a level. Weight in a distant band can pull a mark far out, and the centre too.", "Densities of states are of both spins, and are converged to about 5%, except beside narrow peaks and in dips. Those at the Fermi level are averaged over about 0.1 eV, so beside a steep edge they take in its tail.", "The rest of the states lies in shells that aren't named, such as most elements' outer s, or in no orbital, as between the atoms. Most metals' empty p shells aren't projected on, so their neighbours' counts and shares take in part of that weight.", "These states are calculated without spin–orbit coupling, which would split Au 5d."], "structure": {"cell": {"a": 4.553, "c": 5.55}, "sites": [["Zr", "2d", "1/3", "2/3", 0.2044], ["Rh", "1a", 0, 0, 0], ["Rh", "2d", "1/3", "2/3", 0.7145], ["Au", "1b", 0, 0, 0.5]], "relaxed_in": "r²SCAN", "starting_structure": "a guess, made by putting other elements into another crystal's structure, and relaxing or resizing it with learned potentials"}, "values": {"filled_shells": {"Zr 4d": {"electrons_per_atom": 2.9, "centre_eV": -3.19, "lower_mark_eV": -5.6, "upper_mark_eV": -0.8}, "Rh 4d": {"electrons_per_atom": 8.4, "centre_eV": -2.89, "lower_mark_eV": -4.9, "upper_mark_eV": -1.4}, "Au 5d": {"electrons_per_atom": 9.6, "centre_eV": -5.11, "lower_mark_eV": -5.9, "upper_mark_eV": -2.4}}, "states_at_the_fermi_level_per_eV_per_atom": 0.32, "mean_states_per_eV_per_atom_in_ranges_from_the_fermi_level": {"−1.5 to 0 eV": 0.53, "−0.3 to 0 eV": 0.27, "0 to 0.3 eV": 0.51, "0 to 1.5 eV": 0.69}, "shares_at_the_fermi_level_percent": {"Zr 4d": 38, "Rh 4d": 34, "Au 5d": 2, "the rest": 25}, "states_at_the_fermi_level_per_eV_per_atom_of_its_element": {"Zr 4d": 0.37, "Rh 4d": 0.22, "Au 5d": 0.039}}, "ground_state": {"method": "r²SCAN", "program": "our DFT code", "energy_above_hull_meV_per_atom": 0, "magnetic_order": "none"}, "notes_on_the_results": {"notes": ["Within 1.5 eV of the Fermi level the density of states, per eV and atom and averaged over about 0.1 eV, is highest (1.10) at the lower end of that range. Within 1.5 eV of the Fermi level it is lowest (0.26) at −0.10 eV."]}, "run_times": {"this_property": ["Our DFT code, r²SCAN single point with density of states (6 atoms, 567 k-points, 3,468-point k-mesh for the density of states): 14 s on 16 vCPUs (AMD EPYC)."]}}